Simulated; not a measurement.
{"series": "Diffusion of Cu along the Σ3 (112)[1-10] symmetric tilt boundary of metals", "what_changes": "the host", "about": "These values are gathered from the members' own records, and the series may have further members that aren't given here. A pair of members is compared in the methods that have both. The methods disagree on it if two put it in opposite orders, each by more than any stated margin, and it's otherwise too close to tell if one is within that margin. Signs are counted likewise. A percentage is null where the mean size is within the margin. Agreement between methods doesn't show that they're right.", "quantities": [{"quantity": "activation energy in the easiest direction, in eV", "methods_and_checks": [{"for": ["Al (fcc)", "Mo (bcc)", "Rh (fcc)", "Ta (bcc)", "W (bcc)", "Ir (fcc)"], "about": "r²SCAN forms and saddles in the DFT code, from a learned potential's search, with the other methods as single points on those structures, scaled to their own lattices. They're at 0 K, with one defect in a small periodic cell. Each activation energy counts from the lowest state in its own cell, so a boundary that binds the mover can have a higher one than the crystal and still carry more. H, B, C, N and O were made to travel only as interstitials. This sort missed its lab check, of activation energies in metals. Differences between guests in one metal were off by 0.41 eV, or 148% of their measured size. Differences between metals' self-diffusion were off by 0.50 eV, or 54% of their measured size. Most guests' measurements are of the triple product, which includes segregation, and were compared with the route's top over the guest in the perfect crystal. The median of three of our higher-energy boundaries stood for a polycrystal. Each was taken in its easiest direction, though a real polycrystal needs the harder ones too."}, {"for": ["Co (fcc)"], "about": "Each activation energy counts from the lowest state in its own cell, so a boundary that binds the mover can have a higher one than the crystal and still carry more. H, B, C, N and O were made to travel only as interstitials. This sort missed its lab check, of activation energies in metals. Differences between guests in one metal were off by 0.41 eV, or 148% of their measured size. Differences between metals' self-diffusion were off by 0.50 eV, or 54% of their measured size. Most guests' measurements are of the triple product, which includes segregation, and were compared with the route's top over the guest in the perfect crystal. The median of three of our higher-energy boundaries stood for a polycrystal. Each was taken in its easiest direction, though a real polycrystal needs the harder ones too."}], "members": [{"member": "Al (fcc)", "r²SCAN": 0.8, "PBEsol": 0.67, "RPBE": 0.66}, {"member": "Co (fcc)"}, {"member": "Mo (bcc)", "r²SCAN": 4.01, "PBEsol": 3.92, "RPBE": 3.61}, {"member": "Rh (fcc)", "r²SCAN": 2.45, "PBEsol": 2.7, "RPBE": 2.23}, {"member": "Ta (bcc)", "r²SCAN": 2.74, "PBEsol": 2.93, "RPBE": 2.8}, {"member": "W (bcc)", "r²SCAN": 4.85, "PBEsol": 4.68, "RPBE": 4.37}, {"member": "Ir (fcc)", "r²SCAN": 3.19, "PBEsol": 3.38, "RPBE": 2.88}]}, {"quantity": "segregation energy of the lowest state, in eV (negative where it's bound)", "methods_and_checks": [{"for": ["Al (fcc)", "Mo (bcc)", "Rh (fcc)", "Ta (bcc)", "W (bcc)", "Ir (fcc)"], "about": "r²SCAN forms and saddles in the DFT code, from a learned potential's search, with the other methods as single points on those structures, scaled to their own lattices. They're at 0 K, with one defect in a small periodic cell. Each activation energy counts from the lowest state in its own cell, so a boundary that binds the mover can have a higher one than the crystal and still carry more. H, B, C, N and O were made to travel only as interstitials. This sort missed its lab check, of activation energies in metals. Differences between guests in one metal were off by 0.41 eV, or 148% of their measured size. Differences between metals' self-diffusion were off by 0.50 eV, or 54% of their measured size. Most guests' measurements are of the triple product, which includes segregation, and were compared with the route's top over the guest in the perfect crystal. The median of three of our higher-energy boundaries stood for a polycrystal. Each was taken in its easiest direction, though a real polycrystal needs the harder ones too."}, {"for": ["Co (fcc)"], "about": "Each activation energy counts from the lowest state in its own cell, so a boundary that binds the mover can have a higher one than the crystal and still carry more. H, B, C, N and O were made to travel only as interstitials. This sort missed its lab check, of activation energies in metals. Differences between guests in one metal were off by 0.41 eV, or 148% of their measured size. Differences between metals' self-diffusion were off by 0.50 eV, or 54% of their measured size. Most guests' measurements are of the triple product, which includes segregation, and were compared with the route's top over the guest in the perfect crystal. The median of three of our higher-energy boundaries stood for a polycrystal. Each was taken in its easiest direction, though a real polycrystal needs the harder ones too."}], "members": [{"member": "Al (fcc)", "r²SCAN": -0.23, "PBEsol": -0.24, "RPBE": -0.19}, {"member": "Co (fcc)"}, {"member": "Mo (bcc)", "r²SCAN": -0.32, "PBEsol": -0.29, "RPBE": -0.28}, {"member": "Rh (fcc)", "r²SCAN": -0.14, "PBEsol": -0.17, "RPBE": -0.12}, {"member": "Ta (bcc)", "r²SCAN": -0.07, "PBEsol": -0.06, "RPBE": -0.06}, {"member": "W (bcc)", "r²SCAN": -0.45, "PBEsol": -0.38, "RPBE": -0.37}, {"member": "Ir (fcc)", "r²SCAN": -0.22, "PBEsol": -0.2, "RPBE": -0.19}]}, {"quantity": "activation energy in the easiest direction less the perfect crystal's, in eV", "methods_and_checks": [{"for": ["Al (fcc)", "Mo (bcc)", "Rh (fcc)", "Ta (bcc)", "W (bcc)", "Ir (fcc)"], "about": "r²SCAN forms and saddles in the DFT code, from a learned potential's search, with the other methods as single points on those structures, scaled to their own lattices. They're at 0 K, with one defect in a small periodic cell. Each activation energy counts from the lowest state in its own cell, so a boundary that binds the mover can have a higher one than the crystal and still carry more. H, B, C, N and O were made to travel only as interstitials. This sort missed its lab check, of activation energies in metals. Differences between guests in one metal were off by 0.41 eV, or 148% of their measured size. Differences between metals' self-diffusion were off by 0.50 eV, or 54% of their measured size. Most guests' measurements are of the triple product, which includes segregation, and were compared with the route's top over the guest in the perfect crystal. The median of three of our higher-energy boundaries stood for a polycrystal. Each was taken in its easiest direction, though a real polycrystal needs the harder ones too."}, {"for": ["Co (fcc)"], "about": "Each activation energy counts from the lowest state in its own cell, so a boundary that binds the mover can have a higher one than the crystal and still carry more. H, B, C, N and O were made to travel only as interstitials. This sort missed its lab check, of activation energies in metals. Differences between guests in one metal were off by 0.41 eV, or 148% of their measured size. Differences between metals' self-diffusion were off by 0.50 eV, or 54% of their measured size. Most guests' measurements are of the triple product, which includes segregation, and were compared with the route's top over the guest in the perfect crystal. The median of three of our higher-energy boundaries stood for a polycrystal. Each was taken in its easiest direction, though a real polycrystal needs the harder ones too."}], "members": [{"member": "Al (fcc)", "r²SCAN": -0.58, "PBEsol": -0.67, "RPBE": -0.48}, {"member": "Co (fcc)"}, {"member": "Mo (bcc)", "r²SCAN": -0.22, "PBEsol": -0.13, "RPBE": -0.2}, {"member": "Rh (fcc)", "r²SCAN": -0.99, "PBEsol": -1.09, "RPBE": -0.98}, {"member": "Ta (bcc)", "r²SCAN": -0.11, "PBEsol": -0.2, "RPBE": -0.15}, {"member": "W (bcc)", "r²SCAN": -0.45, "PBEsol": -0.33, "RPBE": -0.39}, {"member": "Ir (fcc)", "r²SCAN": -0.83, "PBEsol": -0.98, "RPBE": -0.93}]}, {"quantity": "activation energy of that mover's dilute flux in the easiest direction less the perfect crystal's, in eV (with the segregation energy counted)", "methods_and_checks": [{"for": ["Al (fcc)", "Mo (bcc)", "Rh (fcc)", "Ta (bcc)", "W (bcc)", "Ir (fcc)"], "about": "r²SCAN forms and saddles in the DFT code, from a learned potential's search, with the other methods as single points on those structures, scaled to their own lattices. They're at 0 K, with one defect in a small periodic cell. Each activation energy counts from the lowest state in its own cell, so a boundary that binds the mover can have a higher one than the crystal and still carry more. H, B, C, N and O were made to travel only as interstitials. This sort missed its lab check, of activation energies in metals. Differences between guests in one metal were off by 0.41 eV, or 148% of their measured size. Differences between metals' self-diffusion were off by 0.50 eV, or 54% of their measured size. Most guests' measurements are of the triple product, which includes segregation, and were compared with the route's top over the guest in the perfect crystal. The median of three of our higher-energy boundaries stood for a polycrystal. Each was taken in its easiest direction, though a real polycrystal needs the harder ones too."}, {"for": ["Co (fcc)"], "about": "Each activation energy counts from the lowest state in its own cell, so a boundary that binds the mover can have a higher one than the crystal and still carry more. H, B, C, N and O were made to travel only as interstitials. This sort missed its lab check, of activation energies in metals. Differences between guests in one metal were off by 0.41 eV, or 148% of their measured size. Differences between metals' self-diffusion were off by 0.50 eV, or 54% of their measured size. Most guests' measurements are of the triple product, which includes segregation, and were compared with the route's top over the guest in the perfect crystal. The median of three of our higher-energy boundaries stood for a polycrystal. Each was taken in its easiest direction, though a real polycrystal needs the harder ones too."}], "members": [{"member": "Al (fcc)", "r²SCAN": -0.81, "PBEsol": -0.91, "RPBE": -0.67}, {"member": "Co (fcc)"}, {"member": "Mo (bcc)", "r²SCAN": -0.54, "PBEsol": -0.42, "RPBE": -0.47}, {"member": "Rh (fcc)", "r²SCAN": -1.14, "PBEsol": -1.25, "RPBE": -1.1}, {"member": "Ta (bcc)", "r²SCAN": -0.18, "PBEsol": -0.26, "RPBE": -0.22}, {"member": "W (bcc)", "r²SCAN": -0.9, "PBEsol": -0.71, "RPBE": -0.76}, {"member": "Ir (fcc)", "r²SCAN": -1.05, "PBEsol": -1.18, "RPBE": -1.12}]}]}